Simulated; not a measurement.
{"title": "Electromigration barriers: the Si interstitial in Ta2Si", "crystal": {"formula": "Ta2Si", "structure": "CuAl2 type", "space group": "I4/mcm (140)", "r²SCAN conventional cell's edges in Å, and its angles": [6.166, 6.166, 5.051, 90.0, 90.0, 90.0]}, "method": "Plane-wave PAW DFT in our DFT code, in a periodic cell of 96 sites, at the perfect crystal's lattice at 0 K, with no spin–orbit coupling or zero-point energy. The learned potential PET-MAD proposed the starting structures, and gives none of the values. Structures and vibrations are r²SCAN's, without spin, with 0.25 eV of Gaussian smearing and k-points about 0.25 Å⁻¹ apart. Energies are single points on an interpolated mesh that is three times as fine, extrapolated from 0.15 eV of smearing to none, each with a search for lower electronic and magnetic states at 0.36 Å⁻¹. PBEsol and RPBE take those structures, scaled to their own volumes of the crystal. The smooth cutoff's middle is 360 eV in r²SCAN and 360 eV in the others. Each energy is corrected to zero pressure, by r²SCAN's stress and bulk modulus.", "lab_check": "This method missed its lab check. The main method differed from the measured values of 12 energies of vacancies' formation and migration by 12% on average; 5 elements' activation energies of self-diffusion by 3% on average; 5 elements' diffusion coefficients at high temperatures by a factor of 6.9 on average (all too low); 7 tracers' activation energies in compounds by 27% on average (5 too high); and 4 tracers' diffusion coefficients in compounds by a factor of 110 on average (all too low). Those are in Al, Co, Cu, Mo, MoSi2, Ni2Si, Ni3Al, NiAl, TiAl and W, and we found no firm value for Ru, Rh or Ir. Only the compounds' tracers were outside our limits. Compounds were taken as exactly stoichiometric, though a slight excess of one element can move their energies by more than these misses.", "our_tests": "In r²SCAN, in five or six crystals of high symmetry, cells of over twice the size moved 24 single defects' formation energies by 2% on average (0.13 eV at most), and 10 vacancies' barriers by 2% (0.08 eV). One of those cells' 9 searches for an interstitial missed its lowest form, by 0.2 eV. Denser k-points moved such energies by under 1% on average, and prefactors by up to threefold. A second search, on another potential, repeated 20 of 20 defects' barriers, and VASP's single points differed on 13 by under 1% on average (0.04 eV at most). A search can still miss a lower form or route. ", "about": "As this defect travels it carries 1 Si atom with it. A migration barrier is the highest saddle of the lowest route found on which the defect advances without end, over the lowest form that has the same atoms, which needn't lie on that route. How much it carries depends on its number too, so the activation energy adds its formation energy, with atoms taken from or given to the bulk. That is an effective energy at 300 °C, with the chemical potentials that the bulk's single defects set at the exact composition. Rates are from classical harmonic transition-state theory, with the forms in equilibrium with each other, and are poor for barriers under about 0.15 eV. All methods use r²SCAN's vibrations of all the free atoms, in which any mode under 1.0 THz counts as that, but for a saddle's unstable one. Diffusion is that of a walk on the listed hops. A hop with no prefactor of its own takes that of r²SCAN's limiting one, and a form with no vibrations of its own takes the entropy of r²SCAN's lowest. The walk's count of parallel paths can be threefold off. The temperatures stand for a working chip, an accelerated test and the hottest step in making its wiring, at zero pressure. The current's force isn't calculated here. Lengths are in Å, volumes in Å³, charges in e and moments in μB. Bader charges are rough, and are left out where the program found their basins unstable.", "search": {"about": "The potential tried the extra atom's hops, alone and in exchange with a neighbour. The defect could have at most two further misplaced atoms or empty sites, within about 5 Å. It sought no saddle over 7 eV. r²SCAN screened the likely hops by single points, and refined the lowest routes by climbing-image elastic bands.", "on the potential": {"forms": 5, "elastic bands": 504}, "in r²SCAN": {"single points": 12, "relaxations": 9, "elastic bands": 9}}, "effective formation energy of its lowest form, eV": {"r²SCAN": 5.33, "PBEsol": 5.15, "RPBE": 4.97, "spread": "0.36 eV, or 7% of their mean size"}, "supercell": [[0.0, 12.332, 0.0], [-12.332, 0.0, 0.0], [-6.166, 6.166, 10.1026]], "perfect crystal, in r²SCAN": {"Si": {"mean Bader charge": -1.37, "mean Bader volume": 16.1}, "Ta": {"mean Bader charge": 0.68, "mean Bader volume": 16.0}}, "forms, with energies over each method's lowest": [{"form": 1, "energy, eV": {"r²SCAN": 0.0, "PBEsol": 0.0, "RPBE": 0.0}, "in r²SCAN": {"parts": [{"part": "Si interstitial", "neighbours": {"Ta": "1 at 2.24, 2 at 2.31, 2 at 2.53", "Si": "4 at 2.61"}, "Bader charge": -0.47, "Bader volume": 12.7}], "other atoms far off any site, with that distance": [["Ta", 0.73]], "structure": {"elements, in order": "Si33Ta64", "positions": [[-6.1651, 12.3227, 3.7829], [-6.1307, 12.3362, 1.2488], [-12.3193, 12.3133, 3.8028], [-12.2901, 12.3248, 1.2919], [-9.2304, 15.4023, 6.2999], [-9.2537, 3.0862, 3.7877], [-6.1692, 6.1706, 3.7877], [-6.2137, 6.2484, 1.3053], [-15.4121, 15.4205, 6.3024], [-3.0736, 3.0821, 3.7829], [-12.3375, 6.1632, 3.8002], [-12.3399, 6.1627, 1.2659], [-12.2967, 6.1701, 8.8537], [-12.3311, 6.1567, 6.3197], [-9.2397, 9.2481, 6.3197], [-9.2461, 9.2545, 3.8002], [-6.1241, 6.1588, 8.8108], [-6.1533, 6.1474, 6.2999], [-15.4198, 9.2522, 6.3149], [-3.0644, 9.2362, 3.8028], [-9.3315, 3.1306, 1.3053], [-15.4974, 9.2966, 8.7973], [-12.3797, 12.4143, 8.7973], [-12.3352, 12.3366, 6.3149], [-3.0871, 3.0477, 1.2488], [-9.2531, 9.2137, 8.8538], [-6.1739, 12.3287, 8.8367], [-6.1715, 12.3292, 6.3024], [-9.2457, 9.2568, 1.266], [-15.4116, 15.4229, 8.8366], [-3.0759, 9.207, 1.2918], [-9.2419, 15.3731, 8.8108], [-5.1589, 2.0759, 0.0001], [-4.0777, 11.3032, 2.5484], [-5.1478, 2.0648, 2.5329], [-5.167, 4.386, 0.0001], [-10.2588, 1.028, 0.0], [-10.2386, 11.3238, 2.5378], [-11.3474, 2.0731, 2.5588], [-11.365, 4.0914, -0.0001], [-7.1914, 4.1082, 2.5243], [-7.1702, 14.4019, 5.0313], [-8.2397, 5.1566, 5.0394], [-8.2627, 7.1893, 2.5419], [-4.1111, 7.1758, -0.0001], [-4.0836, 5.1695, 2.5329], [-5.1562, 8.2643, 2.5588], [-5.1601, 10.2446, 0.0], [-13.3463, 4.0893, 2.5226], [-13.3352, 14.4029, 5.0466], [-14.4079, 5.1588, 5.0513], [-2.0748, 7.1555, 2.5378], [-10.2606, 7.1776, -0.0001], [-10.2723, 5.1796, 2.5419], [-11.3102, 8.2272, 2.53], [-11.3012, 10.2473, 0.0], [-10.2557, 7.1726, 5.0574], [-10.2437, 5.1372, 7.5543], [-11.3136, 8.2306, 7.5699], [-11.3189, 10.2531, 5.0714], [-7.1722, 10.2633, 2.5226], [-7.1692, 8.2369, 5.0561], [-8.2418, 11.3249, 5.0513], [-8.2525, 13.3326, 2.5327], [-4.087, 7.1699, 5.0513], [-16.4045, 5.1578, 7.5648], [-5.1813, 8.2391, 7.5438], [-5.1541, 10.2522, 5.0465], [-13.2944, 10.2112, 2.5738], [-13.3362, 8.2359, 5.0714], [-14.4057, 11.3226, 5.0631], [-2.0542, 13.3267, 2.5484], [-13.3572, 10.2741, 7.5781], [-7.469, 2.084, 0.0], [-8.2673, 5.1843, 0.0], [-14.4287, 13.3553, 7.5607], [-10.253, 13.3359, 5.0513], [-10.2497, 11.3355, 7.5699], [-11.3222, 14.4301, 7.5438], [-11.32, 4.0862, 5.056], [-7.1802, 10.2553, 7.5799], [-0.9956, 2.077, 0.0001], [-2.1029, 5.1479, 0.0], [-8.2408, 13.3215, 7.5647], [-4.0897, 13.3387, 5.0451], [-16.4383, 11.3457, 7.5607], [-5.1442, 14.3933, 7.5726], [-5.1528, 4.0871, 5.0313], [-13.3382, 16.4293, 7.5799], [-7.1743, 8.282, -0.0001], [-8.231, 11.3519, 0.0], [-14.4184, 7.1667, 7.5698], [-7.1283, 16.3773, 7.5288], [-0.9984, 8.2183, 0.0], [-1.8366, 11.0856, 0.0], [-8.2203, 7.1606, 7.5544], [-3.5752, 0.492, 0.0002]]}}}, {"form": 2, "energy, eV": {"r²SCAN": 0.24, "PBEsol": 0.28, "RPBE": 0.19}, "in r²SCAN": {"parts": [{"part": "Si interstitial", "neighbours": {"Ta": "2 at 2.22, 2 at 2.43, 2 at 2.73", "Si": "1 at 2.40"}}]}}], "hops, with energies likewise": [{"hop": 1, "from form": 2, "to form": 2, "moves": ["Si goes 0.97 Å along about ⟨110⟩"], "saddle, eV": {"r²SCAN": 0.27, "PBEsol": 0.29, "RPBE": 0.22}}, {"hop": 2, "from form": 1, "to form": 2, "moves": ["Si goes 1.65 Å"], "saddle, eV": {"r²SCAN": 1.05, "PBEsol": 0.99, "RPBE": 0.93}, "r²SCAN Vineyard prefactor from form 1, THz": 13.0, "note": "To within 0.15 Å, its saddle is also that of this hop in another orientation, and they share its rate in the diffusion."}, {"hop": 3, "from form": 1, "to form": 1, "moves": ["Si goes 2.85 Å along about ⟨1-10⟩"], "saddle, eV": {"r²SCAN": 1.41, "PBEsol": 1.29, "RPBE": 1.22}}, {"hop": 4, "from form": 1, "to form": 1, "moves": ["Si goes 2.94 Å"], "saddle, eV": {"r²SCAN": 2.3, "PBEsol": 2.14, "RPBE": 2.05}, "r²SCAN Vineyard prefactor from form 1, THz": 170.0}], "directions": {"in the basal plane": {"the hops in one period of r²SCAN's route, each in some orientation and sense": [4, 3], "limiting hop": {"r²SCAN": 4, "PBEsol": 4, "RPBE": 4}, "migration barrier, eV": {"r²SCAN": 2.3, "PBEsol": 2.14, "RPBE": 2.05, "spread": "0.24 eV, or 11% of their mean size"}, "activation energy, with its formation, eV": {"r²SCAN": 7.63, "PBEsol": 7.29, "RPBE": 7.03, "spread": "0.60 eV, or 8% of their mean size"}, "r²SCAN migration volume": 4.0, "rates": {"r²SCAN unstable mode, i THz": 2.3, "r²SCAN Vineyard prefactor from form 1, in the fixed cell, THz": 170.0, "prefactor with thermal expansion, as used, THz": 600.0, "log10 of the passages over one such saddle each way, per second, over the number of defects in the lowest form": {"100 °C": {"r²SCAN": -16.2, "PBEsol": -14.2, "RPBE": -12.9, "spread": 3.3}, "300 °C": {"r²SCAN": -5.4, "PBEsol": -4.1, "RPBE": -3.3, "spread": 2.1}, "400 °C": {"r²SCAN": -2.4, "PBEsol": -1.3, "RPBE": -0.6, "spread": 1.8}}}, "log10 of the defect's own diffusion coefficient at 300 °C, in cm²/s": {"r²SCAN": -20.4, "PBEsol": -19.1, "RPBE": -18.3}, "limiting saddle, in r²SCAN": {"moving atoms": [{"element": "Si", "off the straight line": 0.16, "neighbours": {"Ta": "2 at 2.24, 2 at 2.76", "Si": "1 at 2.26, 1 at 2.40"}, "Bader charge": -0.21, "Bader volume": 13.3}], "structure": {"elements, in order": "Si33Ta64", "positions": [[-6.1647, 12.3436, 3.807], [-6.1703, 12.2984, 1.2936], [-12.3032, 12.3608, 3.7885], [-12.3161, 12.3413, 1.2742], [-9.2644, 15.4522, 6.3315], [-9.2402, 3.0918, 3.7885], [-6.1757, 6.1563, 3.7885], [-6.1556, 6.1338, 1.2479], [-15.4401, 15.4192, 6.3115], [-3.0846, 3.0982, 3.8219], [-12.3204, 6.1673, 3.7699], [-12.32, 6.1574, 1.2597], [-12.4995, 5.9986, 8.8398], [-12.3657, 6.1617, 6.2835], [-9.1886, 9.3035, 6.2636], [-9.2338, 9.2473, 3.755], [-6.1692, 6.1844, 8.842], [-6.1982, 6.1764, 6.3291], [-15.429, 9.2552, 6.2959], [-3.1049, 9.2271, 3.7885], [-9.2118, 3.0676, 1.2455], [-15.4202, 9.2375, 8.8342], [-12.3136, 12.3288, 8.8376], [-12.3227, 12.3478, 6.3029], [-3.0284, 3.1434, 1.3134], [-9.207, 9.291, 8.8399], [-6.1645, 12.3335, 8.8398], [-6.1747, 12.344, 6.3172], [-9.2448, 9.2239, 1.2655], [-15.4192, 15.4109, 8.8398], [-3.0768, 9.2351, 1.2811], [-9.2605, 15.4099, 8.8454], [-4.7345, 1.4313, -1.2629], [-4.1146, 11.272, 2.607], [-5.1651, 2.1086, 2.554], [-5.1388, 4.0526, -0.0306], [-10.2474, 1.0006, -0.0075], [-10.2368, 11.3457, 2.5003], [-11.2926, 2.0925, 2.5235], [-11.3048, 4.0826, 0.002], [-7.1734, 4.0887, 2.534], [-7.1826, 14.4211, 5.067], [-8.2432, 5.1586, 5.043], [-8.2317, 7.1537, 2.5125], [-4.0801, 7.1626, 0.0046], [-4.0954, 5.1571, 2.5373], [-5.17, 8.2119, 2.5213], [-5.178, 10.1901, 0.0501], [-13.3129, 4.0928, 2.5593], [-13.3183, 14.4272, 5.0768], [-14.4224, 5.1697, 5.0261], [-2.0914, 7.1542, 2.5047], [-10.249, 7.1613, -0.0094], [-10.2429, 5.1494, 2.51], [-11.3212, 8.2352, 2.5083], [-11.3164, 10.2542, 0.0033], [-10.2233, 7.1669, 5.0229], [-10.307, 5.1788, 7.6459], [-11.5324, 8.5891, 6.9363], [-11.2809, 10.3194, 4.9569], [-7.1622, 10.2416, 2.5509], [-7.175, 8.2366, 5.0397], [-8.2392, 11.3511, 5.0177], [-8.2239, 13.3429, 2.5284], [-4.1201, 7.162, 5.0557], [-16.443, 5.1566, 7.5788], [-5.1694, 8.2519, 7.5724], [-5.1778, 10.2406, 5.0723], [-13.3312, 10.2585, 2.5371], [-13.392, 8.2174, 4.97], [-14.4056, 11.3329, 5.04], [-2.0126, 13.3832, 2.6202], [-13.4205, 10.3351, 7.5734], [-7.1532, 2.0251, -0.0689], [-8.2419, 5.1593, 0.0027], [-14.4098, 13.3476, 7.5738], [-10.2396, 13.3713, 5.0535], [-10.2168, 11.3618, 7.5435], [-11.3314, 14.4166, 7.5845], [-11.3212, 4.108, 5.0486], [-7.1662, 10.2719, 7.5757], [-0.9702, 2.1152, 0.0336], [-2.06, 5.1659, 0.0013], [-8.2494, 13.3592, 7.5751], [-4.0969, 13.3428, 5.0687], [-16.4359, 11.3286, 7.5703], [-5.1708, 14.415, 7.5864], [-5.1783, 4.1003, 5.0644], [-13.3697, 16.3868, 7.531], [-7.1754, 8.221, -0.0018], [-8.2771, 11.2943, 0.046], [-14.4739, 7.154, 7.5269], [-7.1727, 16.4221, 7.5743], [-1.0034, 8.2281, 0.0067], [-1.9968, 11.2435, 0.0037], [-8.2794, 7.1932, 7.6076], [-3.7428, 0.7997, 0.6407]]}}}, "along c": {"the hops in one period of r²SCAN's route, each in some orientation and sense": [2, 2, 2, 2], "limiting hop": {"r²SCAN": 2, "PBEsol": 2, "RPBE": 2}, "migration barrier, eV": {"r²SCAN": 1.05, "PBEsol": 0.99, "RPBE": 0.93, "spread": "0.12 eV, or 13% of their mean size"}, "activation energy, with its formation, eV": {"r²SCAN": 6.38, "PBEsol": 6.14, "RPBE": 5.9, "spread": "0.48 eV, or 8% of their mean size"}, "r²SCAN migration volume": 1.9, "rates": {"r²SCAN unstable mode, i THz": 3.9, "r²SCAN Vineyard prefactor from form 1, in the fixed cell, THz": 13.0, "prefactor with thermal expansion, as used, THz": 24.0, "log10 of the passages over one such saddle each way, per second, over the number of defects in the lowest form": {"100 °C": {"r²SCAN": -0.8, "PBEsol": 0.0, "RPBE": 0.9, "spread": 1.7}, "300 °C": {"r²SCAN": 4.1, "PBEsol": 4.7, "RPBE": 5.2, "spread": 1.1}, "400 °C": {"r²SCAN": 5.5, "PBEsol": 6.0, "RPBE": 6.4, "spread": 0.9}}}, "log10 of the defect's own diffusion coefficient at 300 °C, in cm²/s": {"r²SCAN": -11.4, "PBEsol": -10.8, "RPBE": -10.3}, "limiting saddle, in r²SCAN": {"moving atoms": [{"element": "Si", "off the straight line": 0.25, "neighbours": {"Ta": "2 at 2.29, 1 at 2.31, 1 at 2.35", "Si": "2 at 2.51"}, "Bader charge": -0.35, "Bader volume": 13.1}], "structure": {"elements, in order": "Si33Ta64", "positions": [[-6.1973, 12.2393, 3.8317], [-6.1461, 12.3382, 1.287], [-12.3087, 12.3301, 3.7983], [-12.3125, 12.3368, 1.2843], [-9.2229, 15.4223, 6.2987], [-9.2073, 3.0924, 3.7616], [-6.1697, 6.1299, 3.7617], [-6.1902, 6.2185, 1.2704], [-15.4022, 15.441, 6.328], [-2.9849, 3.1195, 3.8316], [-12.3254, 6.172, 3.7902], [-12.3354, 6.1819, 1.2585], [-12.3177, 6.1638, 8.829], [-12.3126, 6.1682, 6.3193], [-9.2458, 9.2349, 6.3194], [-9.2496, 9.2477, 3.7903], [-6.1628, 6.1725, 8.8319], [-6.1676, 6.1456, 6.2987], [-15.419, 9.2491, 6.3056], [-3.0755, 9.2313, 3.7983], [-9.2957, 3.113, 1.2705], [-15.5212, 9.3, 8.7686], [-12.3772, 12.4441, 8.7686], [-12.3265, 12.3418, 6.3055], [-3.0839, 3.0686, 1.2868], [-9.2413, 9.2402, 8.8289], [-6.1729, 12.34, 8.8421], [-6.1868, 12.3247, 6.328], [-9.2595, 9.2577, 1.2586], [-15.4176, 15.4274, 8.8421], [-3.0821, 9.2352, 1.2844], [-9.2498, 15.4177, 8.8318], [-5.3959, 2.319, 0.6659], [-4.0788, 11.301, 2.5777], [-5.0025, 1.9248, 2.9109], [-5.0876, 4.4326, -0.1528], [-10.2781, 1.0236, -0.0067], [-10.2379, 11.33, 2.5321], [-11.3224, 2.0908, 2.5473], [-11.3655, 4.0993, 0.0008], [-7.0984, 4.0212, 2.4325], [-7.1615, 14.3829, 5.0463], [-8.2227, 5.1453, 5.0155], [-8.2544, 7.1828, 2.5172], [-4.101, 7.2011, -0.0067], [-4.0759, 5.1698, 2.5291], [-5.1682, 8.245, 2.5473], [-5.1605, 10.2757, 0.0189], [-13.3175, 4.1043, 2.5122], [-13.295, 14.4178, 5.0798], [-14.3918, 5.1837, 5.0668], [-2.0758, 7.1603, 2.5319], [-10.256, 7.1785, -0.0066], [-10.2604, 5.1772, 2.5171], [-11.3163, 8.2387, 2.5267], [-11.3246, 10.2608, 0.0015], [-10.2468, 7.1692, 5.0546], [-10.2475, 5.1596, 7.5627], [-11.322, 8.2445, 7.5941], [-11.3195, 10.2546, 5.0528], [-7.182, 10.2399, 2.5124], [-7.1804, 8.2139, 5.0389], [-8.2614, 11.3141, 5.0669], [-8.2477, 13.3304, 2.5291], [-4.1003, 7.1651, 5.0413], [-16.4332, 5.166, 7.5886], [-5.1902, 8.2317, 7.542], [-5.1631, 10.2175, 5.0799], [-13.3125, 10.2352, 2.5527], [-13.3321, 8.2418, 5.0526], [-14.3844, 11.3069, 5.0501], [-2.0463, 13.3332, 2.5776], [-13.3573, 10.2802, 7.5655], [-7.5098, 2.0099, -0.1522], [-8.2547, 5.1775, -0.0262], [-14.4268, 13.3625, 7.5616], [-10.2425, 13.355, 5.0413], [-10.2207, 11.3547, 7.5176], [-11.3092, 14.4449, 7.5419], [-11.2911, 4.1029, 5.0387], [-7.1736, 10.2569, 7.5746], [-1.0213, 2.0833, 0.0189], [-2.085, 5.1631, -0.0068], [-8.2435, 13.3558, 7.5888], [-4.0495, 13.3038, 5.1382], [-16.4402, 11.3494, 7.5615], [-5.1589, 14.4134, 7.5912], [-5.1285, 4.0838, 5.0464], [-13.3344, 16.428, 7.5747], [-7.1771, 8.2883, 0.0008], [-8.2407, 11.3393, -0.0065], [-14.4322, 7.1434, 7.5177], [-7.1587, 16.4135, 7.5597], [-1.0063, 8.2471, 0.0014], [-1.9817, 11.2363, 0.0095], [-8.2369, 7.1697, 7.5627], [-3.8008, 0.7235, 0.0118]]}}}}, "for reference, copper's vacancy, calculated alike": {"migration barrier, eV": {"r²SCAN": 0.81, "PBEsol": 0.82, "RPBE": 0.69}, "activation energy, with its formation, eV": {"r²SCAN": 1.96, "PBEsol": 2.07, "RPBE": 1.68}}, "run_times": ["r²SCAN relaxation of the crystal, and its stresses in each functional, in our DFT code (6 atoms): 77 s on 16 vCPUs (AMD EPYC).", "r²SCAN relaxation in our DFT code (96 atoms): 20 s on 16 vCPUs (AMD EPYC).", "r²SCAN single point, with a search for lower electronic states, in our DFT code (96 atoms): 628 s on 16 vCPUs (AMD EPYC).", "PBEsol single point, with a search for lower electronic states, in our DFT code (96 atoms): 270 s on 16 vCPUs (AMD EPYC).", "RPBE single point, with a search for lower electronic states, in our DFT code (96 atoms): 248 s on 16 vCPUs (AMD EPYC).", "r²SCAN vibrations in our DFT code, 5 runs (96 to 97 atoms): 15 to 474 s each on one H200.", "search for forms and paths on a learned potential (97 atoms): 5,200 s on 16 vCPUs (AMD EPYC).", "r²SCAN single points on proposed structures in our DFT code, 2 runs (97 atoms): 19 to 21 s each on one H200.", "r²SCAN relaxation in our DFT code, 8 runs (97 atoms): 9 to 17 s each on one H200.", "r²SCAN climbing-image elastic band in our DFT code, 9 runs (97 atoms): 28 to 64 s each on one H200.", "r²SCAN relaxation in our DFT code (97 atoms): 11 s on one H100.", "r²SCAN single point, with a search for lower electronic states, in our DFT code, 6 runs (97 atoms): 25 to 30 s each on one H200.", "PBEsol single point, with a search for lower electronic states, in our DFT code, 5 runs (97 atoms): 16 to 24 s each on one H200.", "RPBE single point, with a search for lower electronic states, in our DFT code, 6 runs (97 atoms): 16 to 25 s each on one H200.", "PBEsol single point, with a search for lower electronic states, in our DFT code (97 atoms): 19 s on one H100."]}